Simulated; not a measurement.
{"formula": "YMn2Al9", "space_group": "P6/mmm", "property": "a calculation that gave no result", "of": {"calculation": "the spins' linear response", "settings": {"transition": "Curie", "functional": "r2SCAN"}}, "method": {"name": "the spins' linear response, for the crystal as relaxed in r²SCAN", "program": "dft"}, "notes": ["The remaining notes are on the crystal's structure and ground state.", "r²SCAN can give a metal moments that are too large, or that the real one lacks, and can choose the wrong order."], "caution": "The crystal's structure or ground state is in some doubt; see the notes after the results.", "structure": {"cell": {"a": 8.657, "c": 3.021}, "sites": [["Y", "1a", 0, 0, 0], ["Mn", "2c", "1/3", "2/3", 0], ["Al", "3f", 0.5, 0, 0], ["Al", "6m", 0.1883, 0.3766, 0.5]], "relaxed_in": "r²SCAN", "starting_structure": "a guess, made by putting other elements into a structure that a learned potential had relaxed, and scaling its cell"}, "ground_state": {"method": "r²SCAN", "program": "dft", "energy_above_hull_meV_per_atom": 125, "magnetic_order": "ferrimagnetic", "kind_of_order_is_decided_in_this_method": false}, "notes_on_the_results": {"notes": ["The calculation in r²SCAN gave no ordering temperature. The response couldn't be completed, as happens where a moment dies on the finer mesh or the state is unstable, so there are no values.", "The remaining notes are on the crystal's structure and ground state.", "The crystal's relaxation moved far from the starting structure.", "The magnetic order is undecided, since the runs disagree on how the lowest states rank."]}, "run_times": {"this_calculation": ["r²SCAN single point (24 atoms, 40 k-points, spin-polarised, light settings): 31 s on 4 vCPUs (AMD EPYC).", "r²SCAN single point with exchange couplings, stopped by an error (24 atoms, 216 k-points, spin-polarised): 6.8 min on 16 vCPUs (AMD EPYC).", "Together these used 1.9 vCPU-hours."]}}